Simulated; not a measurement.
{"material": "R3c Ag₃AsS₃(11-20) on P6₃/mmc BN(0001)", "family": "junctions of semiconductors and insulators", "design": {"substrate": "BN", "film": "Ag3AsS3", "fit": 1}, "method": "One abrupt interface between two stoichiometric slabs in vacuum, at 0 K, with the film strained to the substrate. Indices are on the axes of each space group's standard setting. Each crystal was relaxed beforehand in r²SCAN+rVV10 in VASP. The learned potential PET-MAD ranked its faces and endings, and with D3 chose the arrangement, and but for magnetic metals and some other magnets set the film's thinning and inner displacements and each slab's far face, which DFT holds as they are. r²SCAN+rVV10 in our DFT code (PAW, 480 eV, dipole correction) relaxed up to 6 Å on each side of the interface, and the same atoms of each slab alone, for up to three pairs of endings. The values are those of the pair with the highest work of separation less the cost of its two cuts, which is the potential's less what the bare slabs gain in DFT. Band edges are those of the unstrained bulk crystals in HSE06, plus any spin–orbit shift from r²SCAN in VASP, lined up by the atoms' potentials in each slab's middle, and followed to the interface along any field there.", "check_against_measurements": {"summary": "The valence offsets were compared with published measurements on 103 pairs, whatever face was measured, and the conduction offsets on 40, many of them derived from measured gaps. They were 0.91 and 0.93 eV off (root mean square). Half of the valence offsets were within 0.38 eV, but 19 missed by over 1 eV, and the worst by 3.9 eV. Sorted afterwards, those with a face that is said to be made neutral by a partly filled plane, or with a warning of a field, did no better than predicting no change, and those with a gap of over 6 eV were about 1.2 eV off. The work and the dipole are unchecked. About a fifth of the library was added after this comparison: most of its magnets, ordered alloys and semimetals, every crystal of over 24 atoms, and those with Pr, Nd or a noble gas.", "properties": {"valence offset": {"bar": "missed, with a mean error in a change of 0.92 eV, against a bar of 0.35 and 1.76 for predicting no change", "least_change_taken_as_resolved": "0.95 eV"}, "conduction offset": {"bar": "missed, with a mean error in a change of 0.70 eV, against a bar of 0.35 and 1.42 for predicting no change", "least_change_taken_as_resolved": "0.95 eV"}}}, "warnings": ["Nothing tests how far the two crystals would react in time, or whether this interface could be grown. Other faces, endings or oxygen contents can give very different values."], "caution": "Some of these results are doubtful; see the notes after them.", "substrate": {"formula": "BN", "space_group": "P6_3/mmc", "lattice_lengths_A": [2.502, 2.502, 6.471], "face": "(0001)", "cells_in_the_ending": 1, "outer_planes_before_relaxing": "BN, BN at 3.2 Å", "on_the_relaxed_bare_face": "each element's outermost atom lies at a depth of 0.0 Å for N and 0.0 Å for B", "hse06_gap_eV": 5.52, "r2scan_rvv10_gap_without_spin_orbit_coupling_eV": 4.72, "spin_orbit_coupling_included": false, "bare_ionisation_energy_eV": 6.64, "bare_electron_affinity_eV": 1.13}, "film": {"formula": "Ag3AsS3", "space_group": "R3c", "lattice_lengths_A": [10.714, 10.714, 8.835], "face": "(11-20)", "cells_in_the_ending": 1, "outer_planes_before_relaxing": "Ag, AgS₂ at 0.7 Å, Ag at 1.4 Å, As₂S₂ at 2.5 Å", "on_the_relaxed_bare_face": "each element's outermost atom lies at a depth of 0.0 Å for S, 0.6 Å for Ag and 1.8 Å for As", "note": "The lattice lengths are the unstrained crystal's, and the bare levels the strained film's.", "hse06_gap_eV": 1.78, "r2scan_rvv10_gap_without_spin_orbit_coupling_eV": 1.21, "spin_orbit_coupling_included": true, "bare_ionisation_energy_eV": 5.51, "bare_electron_affinity_eV": 3.73}, "fit": "1 cell of Ag₃AsS₃(11-20) on 10 of BN(0001), with [1-10-1] along [5-4-10], in 54.2 Å² and 190 atoms; the film is strained by +2.8% and −3.5% in the plane and +0.5% along its normal", "values": {"valence_offset_eV": 1.52, "conduction_offset_eV": -2.22, "work_of_separation_J_per_m2": 0.3, "shortest_distance_across_A": 3.1, "interface_dipole_eV": 0.39, "alignment": "straddling (type I), with the lower conduction edge in Ag₃AsS₃ and the higher valence edge in Ag₃AsS₃"}, "standard_errors": {}, "definitions": {"valence_offset_eV": "The film's valence edge less the substrate's.", "conduction_offset_eV": "The film's conduction edge less the substrate's.", "work_of_separation_J_per_m2": "The energy to part the interface into two relaxed slabs, with the film still strained.", "shortest_distance_across_A": "The shortest distance between an atom of the substrate and one of the film.", "interface_dipole_eV": "How far joining raises the film's levels against the substrate's, from where a common vacuum level puts them."}, "search": ["the learned potential PET-MAD, with D3's dispersion, relaxed 32 placings, and has a work of separation of 0.27 J/m² for this one", "BN ends, before relaxing and in one cell of its face, in BN, BN at 3.2 Å", "Ag₃AsS₃ ends, before relaxing and in one cell of its face, in Ag, AgS₂ at 0.7 Å, Ag at 1.4 Å, As₂S₂ at 2.5 Å"], "other_endings": [], "bonding": "shortest distance across 3.10 Å (S–N, the film's atom first); contacts within 1.17 times their covalent radii and 0.7 Å of both atoms' shortest: none", "structure": {"cell_A": [[-1.251, 6.501, 0.0], [-7.507, -4.334, 0.0], [0.0, 0.0, 60.48]], "symbols": "B N B N B N B N B N B N B N B N B N B N B N B N B N B N B N B N B N B N B N B N B N B N B N B N B N B N B N B N B N B N B N B N B N B N B N B N B N B N B N B N B N B N B N B N B N B N B N B N B N B N B N B N B N B N B N B N B N B N B N B N Ag Ag S S Ag S As As S Ag S S Ag Ag Ag Ag S S Ag S As As S Ag S S Ag Ag Ag Ag S S Ag S As As S Ag S S Ag Ag Ag Ag S S Ag S As As S Ag S S Ag Ag Ag Ag S S Ag S As As S Ag S S Ag Ag", "substrate_atoms": 120, "positions_from_the_learned_potential_A": [[-6.24, -0.72, 7.57], [-4.99, -1.44, 7.57], [-5.01, -1.45, 10.89], [-6.27, -0.73, 10.89], [-6.26, -0.72, 14.26], [-5.0, -1.44, 14.26], [-5.0, -1.44, 17.5], [-6.26, -0.72, 17.5], [-6.24, -0.72, 20.86], [-4.99, -1.44, 20.86], [-4.99, -1.44, 24.17], [-6.24, -0.72, 24.16], [-7.49, 1.44, 7.57], [-6.24, 0.72, 7.57], [-6.27, 0.71, 10.89], [-7.52, 1.44, 10.89], [-7.51, 1.44, 14.26], [-6.26, 0.72, 14.26], [-6.26, 0.72, 17.5], [-7.51, 1.44, 17.5], [-7.49, 1.45, 20.86], [-6.24, 0.73, 20.85], [-6.24, 0.73, 24.14], [-7.49, 1.45, 24.16], [-3.74, -0.72, 7.57], [-3.74, 5.06, 7.57], [-3.76, 5.05, 10.89], [-3.76, -0.73, 10.89], [-3.75, -0.72, 14.26], [-2.5, -1.44, 14.26], [-2.5, -1.44, 17.5], [-3.75, -0.72, 17.5], [-3.74, -0.72, 20.86], [-3.74, 5.06, 20.86], [-2.49, -1.43, 24.18], [-3.74, -0.72, 24.13], [-4.99, 1.44, 7.57], [-3.74, 0.72, 7.57], [-3.76, 0.71, 10.89], [-5.01, 1.44, 10.89], [-5.0, 1.44, 14.26], [-3.75, 0.72, 14.26], [-3.75, 0.72, 17.5], [-5.0, 1.44, 17.5], [-4.99, 1.45, 20.86], [-3.74, 0.73, 20.86], [-3.74, 0.73, 24.14], [-4.99, 1.45, 24.09], [-6.24, 3.61, 7.57], [-4.99, 2.89, 7.57], [-5.01, 2.88, 10.89], [-6.27, 3.6, 10.89], [-6.26, 3.61, 14.26], [-5.0, 2.89, 14.26], [-5.0, 2.89, 17.5], [-6.26, 3.61, 17.5], [-6.24, 3.62, 20.86], [-4.99, 2.89, 20.86], [-4.99, 2.89, 24.16], [-6.24, 3.62, 24.19], [-2.49, 1.44, 7.57], [-1.23, 0.72, 7.57], [-1.26, 0.71, 10.89], [-2.51, 1.44, 10.89], [-2.5, 1.44, 14.26], [-1.25, 0.72, 14.26], [-1.25, 0.72, 17.5], [-2.5, 1.44, 17.5], [-2.49, 1.45, 20.86], [-1.24, 0.73, 20.86], [-1.24, 0.73, 24.19], [-2.49, 1.45, 24.17], [-3.74, 3.61, 7.57], [-2.49, 2.89, 7.57], [-2.51, 2.88, 10.89], [-3.76, 3.6, 10.89], [-3.75, 3.61, 14.26], [-2.5, 2.89, 14.26], [-2.5, 2.89, 17.5], [-3.75, 3.61, 17.5], [-3.74, 3.62, 20.86], [-2.49, 2.89, 20.86], [-2.49, 2.89, 24.19], [-3.74, 3.62, 24.2], [-7.49, -2.89, 7.57], [-7.49, 2.89, 7.57], [-7.52, 2.88, 10.89], [-7.52, -2.9, 10.89], [-7.51, -2.89, 14.26], [-6.26, -3.61, 14.26], [-6.26, -3.61, 17.5], [-7.51, -2.89, 17.5], [-7.49, -2.88, 20.86], [-7.49, 2.89, 20.85], [-7.49, 2.89, 24.18], [-7.49, -2.88, 24.2], [-1.23, 3.61, 7.57], [-7.49, -1.44, 7.57], [-7.52, -1.45, 10.89], [-1.26, 3.6, 10.89], [-1.25, 3.61, 14.26], [-7.51, -1.44, 14.26], [-7.51, -1.44, 17.5], [-1.25, 3.61, 17.5], [-1.24, 3.62, 20.86], [-7.49, -1.44, 20.85], [-7.49, -1.44, 24.2], [-1.24, 3.62, 24.21], [-2.49, 5.78, 7.57], [-1.23, 5.06, 7.57], [-1.26, 5.05, 10.89], [-2.51, 5.77, 10.89], [-2.5, 5.78, 14.26], [-1.25, 5.06, 14.26], [-1.25, 5.06, 17.5], [-2.5, 5.78, 17.5], [-2.49, 5.78, 20.86], [-1.24, 5.06, 20.86], [-1.24, 5.06, 24.19], [-2.49, 5.78, 24.17], [-2.01, 1.45, 52.32], [-6.71, -2.59, 52.11], [-4.53, 0.96, 52.44], [-1.56, 6.27, 52.91], [-5.43, 2.88, 51.25], [-2.31, 3.6, 50.97], [-3.76, -0.2, 50.68], [-8.2, 0.88, 51.1], [-5.41, -1.74, 50.32], [-1.15, 1.92, 49.55], [-4.43, 1.21, 49.0], [-1.34, 6.25, 49.12], [-3.47, 3.93, 48.8], [-6.83, 3.02, 48.2], [-6.24, 0.04, 47.77], [-2.96, 0.48, 47.23], [-0.64, 2.99, 47.15], [-3.81, -2.16, 47.0], [-1.69, 5.05, 46.44], [-5.93, 1.41, 45.44], [-7.39, -2.46, 45.3], [-4.26, 2.96, 45.36], [-1.54, 0.32, 45.24], [-4.81, -0.37, 44.25], [-0.69, 3.26, 43.68], [-5.01, 4.07, 43.52], [-7.34, 1.56, 43.44], [-1.85, -1.04, 42.9], [-2.48, 2.21, 42.38], [-6.72, -1.69, 41.84], [-4.39, 0.82, 41.76], [-0.06, 0.01, 41.61], [-5.44, 2.88, 41.05], [-2.17, 3.58, 40.05], [-3.63, -0.29, 39.92], [-8.01, 0.79, 39.98], [-5.3, -1.84, 39.85], [-1.06, 1.8, 38.86], [-4.44, 1.09, 38.29], [-1.26, 6.24, 38.14], [-3.59, 3.73, 38.06], [-5.61, -3.21, 37.52], [-6.24, 0.04, 37.0], [-2.96, 0.48, 36.46], [-0.64, 2.99, 36.38], [-3.81, -2.16, 36.22], [-1.69, 5.05, 35.67], [-5.93, 1.41, 34.66], [-7.39, -2.46, 34.53], [-4.26, 2.96, 34.59], [-1.54, 0.32, 34.47], [-4.81, -0.37, 33.47], [-0.69, 3.26, 32.9], [-5.01, 4.07, 32.75], [-7.34, 1.56, 32.67], [-1.88, -1.0, 32.1], [-2.45, 2.02, 31.65], [-6.6, -1.52, 31.11], [-4.44, 0.81, 30.83], [-0.04, 0.08, 30.87], [-5.56, 2.95, 30.41], [-2.26, 3.66, 29.46], [-3.76, -0.24, 28.9], [-8.1, 0.85, 29.19], [-5.39, -1.85, 28.97], [-0.99, 1.77, 28.59], [-4.66, 0.79, 27.09], [-1.32, 6.36, 27.41], [-3.47, 2.8, 27.59], [-6.3, 2.54, 27.59]], "relaxed_positions_A": [[-6.24, -0.72, 7.57], [-4.99, -1.44, 7.57], [-5.01, -1.45, 10.89], [-6.27, -0.73, 10.89], [-6.26, -0.72, 14.26], [-5.0, -1.44, 14.26], [-5.0, -1.44, 17.5], [-6.26, -0.72, 17.5], [-6.24, -0.72, 20.84], [-4.99, -1.44, 20.84], [-4.99, -1.44, 24.16], [-6.24, -0.72, 24.15], [-7.49, 1.44, 7.57], [-6.24, 0.72, 7.57], [-6.27, 0.71, 10.89], [-7.52, 1.44, 10.89], [-7.51, 1.44, 14.26], [-6.26, 0.72, 14.26], [-6.26, 0.72, 17.5], [-7.51, 1.44, 17.5], [-7.49, 1.45, 20.84], [-6.24, 0.73, 20.84], [-6.24, 0.72, 24.13], [-7.49, 1.44, 24.14], [-3.74, -0.72, 7.57], [-3.74, 5.06, 7.57], [-3.76, 5.05, 10.89], [-3.76, -0.73, 10.89], [-3.75, -0.72, 14.26], [-2.5, -1.44, 14.26], [-2.5, -1.44, 17.5], [-3.75, -0.72, 17.5], [-3.74, -0.72, 20.84], [-3.74, 5.06, 20.84], [-2.49, -1.44, 24.16], [-3.74, -0.72, 24.13], [-4.99, 1.44, 7.57], [-3.74, 0.72, 7.57], [-3.76, 0.71, 10.89], [-5.01, 1.44, 10.89], [-5.0, 1.44, 14.26], [-3.75, 0.72, 14.26], [-3.75, 0.72, 17.5], [-5.0, 1.44, 17.5], [-4.99, 1.45, 20.84], [-3.74, 0.73, 20.84], [-3.74, 0.72, 24.13], [-4.99, 1.45, 24.09], [-6.24, 3.61, 7.57], [-4.99, 2.89, 7.57], [-5.01, 2.88, 10.89], [-6.27, 3.6, 10.89], [-6.26, 3.61, 14.26], [-5.0, 2.89, 14.26], [-5.0, 2.89, 17.5], [-6.26, 3.61, 17.5], [-6.24, 3.62, 20.84], [-4.99, 2.89, 20.84], [-4.99, 2.89, 24.15], [-6.24, 3.61, 24.19], [-2.49, 1.44, 7.57], [-1.23, 0.72, 7.57], [-1.26, 0.71, 10.89], [-2.51, 1.44, 10.89], [-2.5, 1.44, 14.26], [-1.25, 0.72, 14.26], [-1.25, 0.72, 17.5], [-2.5, 1.44, 17.5], [-2.49, 1.45, 20.84], [-1.24, 0.73, 20.84], [-1.24, 0.72, 24.16], [-2.49, 1.44, 24.16], [-3.74, 3.61, 7.57], [-2.49, 2.89, 7.57], [-2.51, 2.88, 10.89], [-3.76, 3.6, 10.89], [-3.75, 3.61, 14.26], [-2.5, 2.89, 14.26], [-2.5, 2.89, 17.5], [-3.75, 3.61, 17.5], [-3.74, 3.62, 20.84], [-2.49, 2.89, 20.84], [-2.48, 2.89, 24.18], [-3.74, 3.61, 24.21], [-7.49, -2.89, 7.57], [-7.49, 2.89, 7.57], [-7.52, 2.88, 10.89], [-7.52, -2.9, 10.89], [-7.51, -2.89, 14.26], [-6.26, -3.61, 14.26], [-6.26, -3.61, 17.5], [-7.51, -2.89, 17.5], [-7.49, -2.88, 20.84], [-7.49, 2.89, 20.84], [-7.49, 2.89, 24.17], [-7.49, -2.89, 24.18], [-1.23, 3.61, 7.57], [-7.49, -1.44, 7.57], [-7.52, -1.45, 10.89], [-1.26, 3.6, 10.89], [-1.25, 3.61, 14.26], [-7.51, -1.44, 14.26], [-7.51, -1.44, 17.5], [-1.25, 3.61, 17.5], [-1.24, 3.62, 20.84], [-7.49, -1.44, 20.84], [-7.49, -1.45, 24.18], [-1.23, 3.61, 24.19], [-2.49, 5.78, 7.57], [-1.23, 5.06, 7.57], [-1.26, 5.05, 10.89], [-2.51, 5.77, 10.89], [-2.5, 5.78, 14.26], [-1.25, 5.06, 14.26], [-1.25, 5.06, 17.5], [-2.5, 5.78, 17.5], [-2.49, 5.78, 20.84], [-1.24, 5.06, 20.84], [-1.24, 5.06, 24.17], [-2.49, 5.78, 24.15], [-2.01, 1.46, 52.31], [-6.71, -2.59, 52.09], [-4.53, 0.97, 52.43], [-1.56, 6.27, 52.9], [-5.43, 2.88, 51.23], [-2.31, 3.61, 50.95], [-3.76, -0.19, 50.67], [-8.2, 0.88, 51.08], [-5.41, -1.73, 50.31], [-1.15, 1.93, 49.54], [-4.43, 1.22, 48.98], [-1.34, 6.26, 49.11], [-3.47, 3.94, 48.79], [-6.83, 3.02, 48.19], [-6.24, 0.05, 47.75], [-2.96, 0.49, 47.21], [-0.64, 2.99, 47.13], [-3.81, -2.15, 46.98], [-1.69, 5.06, 46.42], [-5.93, 1.42, 45.42], [-7.39, -2.45, 45.29], [-4.26, 2.97, 45.35], [-1.55, 0.33, 45.22], [-4.82, -0.36, 44.23], [-0.69, 3.27, 43.66], [-5.02, 4.08, 43.51], [-7.34, 1.57, 43.43], [-1.85, -1.03, 42.89], [-2.48, 2.22, 42.37], [-6.72, -1.68, 41.83], [-4.39, 0.83, 41.75], [-0.06, 0.02, 41.6], [-5.44, 2.89, 41.04], [-2.18, 3.58, 40.04], [-3.63, -0.28, 39.9], [-8.01, 0.8, 39.96], [-5.3, -1.84, 39.84], [-1.06, 1.81, 38.85], [-4.44, 1.1, 38.28], [-1.26, 6.25, 38.12], [-3.59, 3.74, 38.04], [-5.61, -3.2, 37.5], [-6.24, 0.05, 36.98], [-2.96, 0.49, 36.44], [-0.64, 2.99, 36.36], [-3.81, -2.15, 36.21], [-1.69, 5.06, 35.65], [-5.93, 1.42, 34.65], [-7.39, -2.45, 34.52], [-4.26, 2.97, 34.58], [-1.55, 0.33, 34.45], [-4.82, -0.36, 33.46], [-0.69, 3.27, 32.89], [-5.02, 4.08, 32.74], [-7.34, 1.57, 32.66], [-1.89, -0.96, 32.11], [-2.45, 2.04, 31.62], [-6.63, -1.54, 31.09], [-4.44, 0.83, 30.82], [-0.05, 0.07, 30.86], [-5.56, 2.96, 30.39], [-2.28, 3.67, 29.43], [-3.75, -0.23, 28.89], [-8.11, 0.85, 29.17], [-5.39, -1.83, 28.96], [-1.0, 1.78, 28.57], [-4.66, 0.78, 27.1], [-1.31, 6.36, 27.41], [-3.45, 2.81, 27.51], [-6.3, 2.58, 27.56]], "largest_force_eV_per_A": 0.041}, "notes_on_the_results": {"warnings": ["The joined cell has rearranged, moving an atom of Ag in Ag₃AsS₃ by 1.2 Å, and another search could end elsewhere.", "Alone, the slab of Ag₃AsS₃ has rearranged, moving an atom of Ag by 1.2 Å, much as in the joined cell. Its bare levels are that slab's, and the work is measured against it."]}, "run_times": ["structure search with the learned potential PET-MAD and D3 (190 atoms): 752 s on 16 vCPUs (AMD EPYC).", "r²SCAN+rVV10 potentials and edges of a bulk crystal in our DFT code, 2 runs (4 to 14 atoms): 3 to 33 s each on 16 vCPUs (AMD EPYC).", "HSE06 band edges of a bulk crystal in our DFT code, 2 runs (4 to 14 atoms): 4 to 117 s each on 16 vCPUs (AMD EPYC).", "r²SCAN+rVV10 relaxation of a slab in our DFT code, 3 runs (70 to 190 atoms): 86 to 395 s each on 16 vCPUs (AMD EPYC).", "r²SCAN+rVV10 single point of a slab in our DFT code, 3 runs (70 to 190 atoms): 54 to 397 s each on 16 vCPUs (AMD EPYC, Intel Xeon)."]}